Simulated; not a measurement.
{"series": "Solutes at the A step (close-packed, with a square microfacet) on Pd(111)", "what_changes": "the guest", "about": "These values are gathered from the members' own records, and the series may have further members that aren't given here. A pair of members is compared in the methods that have both. The methods disagree on it if two put it in opposite orders, each by more than any stated margin, and it's otherwise too close to tell if one is within that margin. Signs are counted likewise. A percentage is null where the mean size is within the margin. Agreement between methods doesn't show that they're right.", "quantities": [{"quantity": "the binding to the step, in eV", "methods_and_checks": ["Single points in VASP on PBEsol's structures, each stretched to the method's own bulk lattice, at 0 K and with no reconstruction. The method missed our check of whether guests gather at steps: r²SCAN+rVV10 matched 27 of 29 observations on our usual k-mesh, but so does always guessing steps. The cell's size is the largest numerical error that we found. In PBEsol tests of guests on Cu, Mo and Ru, terraces about 1.5 times as wide moved the binding by 0.01 to 0.12 eV, which is 5 to 40% of those over 0.1 eV."], "members": [{"member": "Cd", "note": "This metal is nearly magnetic, and spin wasn't tried, so r²SCAN+rVV10's values may not be of its lowest state.", "r²SCAN+rVV10": 0.08, "PBEsol": 0.12, "RPBE": 0.06}, {"member": "In", "note": "This metal is nearly magnetic, and spin wasn't tried, so r²SCAN+rVV10's values may not be of its lowest state.", "r²SCAN+rVV10": -0.01, "PBEsol": 0.03, "RPBE": -0.04}], "agreement": {"margin": 0.05, "all methods": {"on_each_member's_sign": {"agree": 1, "disagree": 0, "too_close_to_tell": 1}, "on_each_pair's_order": {"agree": 1, "disagree": 0}}, "PBEsol against r²SCAN+rVV10": {"on_each_member's_sign": {"agree": 1, "disagree": 0, "too_close_to_tell": 1}, "on_each_pair's_order": {"agree": 1, "disagree": 0}, "mean_difference": 0.04, "mean_absolute_difference_as_percent_of_the_mean_size": null, "mean_absolute_difference_in_changes_between_members_as_percent_of_their_mean_size": 0.0}, "RPBE against r²SCAN+rVV10": {"on_each_member's_sign": {"agree": 1, "disagree": 0, "too_close_to_tell": 1}, "on_each_pair's_order": {"agree": 1, "disagree": 0}, "mean_difference": -0.025, "mean_absolute_difference_as_percent_of_the_mean_size": null, "mean_absolute_difference_in_changes_between_members_as_percent_of_their_mean_size": 11.1}}}, {"quantity": "the energy in the edge, relative to that in the terrace, in eV", "methods_and_checks": ["Single points in VASP on PBEsol's structures, each stretched to the method's own bulk lattice, at 0 K and with no reconstruction. The method missed our check of whether guests gather at steps: r²SCAN+rVV10 matched 27 of 29 observations on our usual k-mesh, but so does always guessing steps. The cell's size is the largest numerical error that we found. In PBEsol tests of guests on Cu, Mo and Ru, terraces about 1.5 times as wide moved the binding by 0.01 to 0.12 eV, which is 5 to 40% of those over 0.1 eV."], "members": [{"member": "Cd", "note": "This metal is nearly magnetic, and spin wasn't tried, so r²SCAN+rVV10's values may not be of its lowest state.", "r²SCAN+rVV10": -0.08, "PBEsol": -0.12, "RPBE": -0.06}, {"member": "In", "note": "This metal is nearly magnetic, and spin wasn't tried, so r²SCAN+rVV10's values may not be of its lowest state.", "r²SCAN+rVV10": 0.01, "PBEsol": -0.03, "RPBE": 0.04}], "agreement": {"margin": 0.05, "all methods": {"on_each_member's_sign": {"agree": 1, "disagree": 0, "too_close_to_tell": 1}, "on_each_pair's_order": {"agree": 1, "disagree": 0}}, "PBEsol against r²SCAN+rVV10": {"on_each_member's_sign": {"agree": 1, "disagree": 0, "too_close_to_tell": 1}, "on_each_pair's_order": {"agree": 1, "disagree": 0}, "mean_difference": -0.04, "mean_absolute_difference_as_percent_of_the_mean_size": null, "mean_absolute_difference_in_changes_between_members_as_percent_of_their_mean_size": 0.0}, "RPBE against r²SCAN+rVV10": {"on_each_member's_sign": {"agree": 1, "disagree": 0, "too_close_to_tell": 1}, "on_each_pair's_order": {"agree": 1, "disagree": 0}, "mean_difference": 0.025, "mean_absolute_difference_as_percent_of_the_mean_size": null, "mean_absolute_difference_in_changes_between_members_as_percent_of_their_mean_size": 11.1}}}, {"quantity": "the energy in the foot, relative to that in the terrace, in eV", "methods_and_checks": ["Single points in VASP on PBEsol's structures, each stretched to the method's own bulk lattice, at 0 K and with no reconstruction. The method missed our check of whether guests gather at steps: r²SCAN+rVV10 matched 27 of 29 observations on our usual k-mesh, but so does always guessing steps. The cell's size is the largest numerical error that we found. In PBEsol tests of guests on Cu, Mo and Ru, terraces about 1.5 times as wide moved the binding by 0.01 to 0.12 eV, which is 5 to 40% of those over 0.1 eV."], "members": [{"member": "Cd", "note": "This metal is nearly magnetic, and spin wasn't tried, so r²SCAN+rVV10's values may not be of its lowest state.", "r²SCAN+rVV10": 0.13, "PBEsol": 0.13, "RPBE": 0.09}, {"member": "In", "note": "This metal is nearly magnetic, and spin wasn't tried, so r²SCAN+rVV10's values may not be of its lowest state.", "r²SCAN+rVV10": 0.13, "PBEsol": 0.11, "RPBE": 0.07}], "agreement": {"margin": 0.05, "all methods": {"on_each_member's_sign": {"agree": 2, "disagree": 0}, "on_each_pair's_order": {"agree": 0, "disagree": 0, "too_close_to_tell": 1}}, "PBEsol against r²SCAN+rVV10": {"on_each_member's_sign": {"agree": 2, "disagree": 0}, "on_each_pair's_order": {"agree": 0, "disagree": 0, "too_close_to_tell": 1}, "mean_difference": -0.01, "mean_absolute_difference_as_percent_of_the_mean_size": 7.7, "mean_absolute_difference_in_changes_between_members_as_percent_of_their_mean_size": null}, "RPBE against r²SCAN+rVV10": {"on_each_member's_sign": {"agree": 2, "disagree": 0}, "on_each_pair's_order": {"agree": 0, "disagree": 0, "too_close_to_tell": 1}, "mean_difference": -0.05, "mean_absolute_difference_as_percent_of_the_mean_size": 38.5, "mean_absolute_difference_in_changes_between_members_as_percent_of_their_mean_size": null}}}, {"quantity": "the energy added against the step, relative to that in the terrace, in eV", "methods_and_checks": ["Single points in VASP on PBEsol's structures, each stretched to the method's own bulk lattice, at 0 K and with no reconstruction. The method missed our check of whether guests gather at steps: r²SCAN+rVV10 matched 27 of 29 observations on our usual k-mesh, but so does always guessing steps. The cell's size is the largest numerical error that we found. In PBEsol tests of guests on Cu, Mo and Ru, terraces about 1.5 times as wide moved the binding by 0.01 to 0.12 eV, which is 5 to 40% of those over 0.1 eV."], "members": [{"member": "Cd", "note": "This metal is nearly magnetic, and spin wasn't tried, so r²SCAN+rVV10's values may not be of its lowest state.", "r²SCAN+rVV10": 0.11, "PBEsol": 0.05, "RPBE": 0.08}, {"member": "In", "note": "This metal is nearly magnetic, and spin wasn't tried, so r²SCAN+rVV10's values may not be of its lowest state.", "r²SCAN+rVV10": 0.29, "PBEsol": 0.26, "RPBE": 0.28}], "agreement": {"margin": 0.05, "all methods": {"on_each_member's_sign": {"agree": 1, "disagree": 0, "too_close_to_tell": 1}, "on_each_pair's_order": {"agree": 1, "disagree": 0}}, "PBEsol against r²SCAN+rVV10": {"on_each_member's_sign": {"agree": 1, "disagree": 0, "too_close_to_tell": 1}, "on_each_pair's_order": {"agree": 1, "disagree": 0}, "mean_difference": -0.045, "mean_absolute_difference_as_percent_of_the_mean_size": 22.5, "mean_absolute_difference_in_changes_between_members_as_percent_of_their_mean_size": 16.7}, "RPBE against r²SCAN+rVV10": {"on_each_member's_sign": {"agree": 2, "disagree": 0}, "on_each_pair's_order": {"agree": 1, "disagree": 0}, "mean_difference": -0.02, "mean_absolute_difference_as_percent_of_the_mean_size": 10.0, "mean_absolute_difference_in_changes_between_members_as_percent_of_their_mean_size": 11.1}}}, {"quantity": "the energy added on the terrace, relative to that in the terrace, in eV", "methods_and_checks": ["Single points in VASP on PBEsol's structures, each stretched to the method's own bulk lattice, at 0 K and with no reconstruction. The method missed our check of whether guests gather at steps: r²SCAN+rVV10 matched 27 of 29 observations on our usual k-mesh, but so does always guessing steps. The cell's size is the largest numerical error that we found. In PBEsol tests of guests on Cu, Mo and Ru, terraces about 1.5 times as wide moved the binding by 0.01 to 0.12 eV, which is 5 to 40% of those over 0.1 eV."], "members": [{"member": "Cd", "note": "This metal is nearly magnetic, and spin wasn't tried, so r²SCAN+rVV10's values may not be of its lowest state.", "r²SCAN+rVV10": 0.84, "PBEsol": 0.79, "RPBE": 0.61}, {"member": "In", "note": "This metal is nearly magnetic, and spin wasn't tried, so r²SCAN+rVV10's values may not be of its lowest state.", "r²SCAN+rVV10": 1.08, "PBEsol": 1.07, "RPBE": 0.88}], "agreement": {"margin": 0.05, "all methods": {"on_each_member's_sign": {"agree": 2, "disagree": 0}, "on_each_pair's_order": {"agree": 1, "disagree": 0}}, "PBEsol against r²SCAN+rVV10": {"on_each_member's_sign": {"agree": 2, "disagree": 0}, "on_each_pair's_order": {"agree": 1, "disagree": 0}, "mean_difference": -0.03, "mean_absolute_difference_as_percent_of_the_mean_size": 3.1, "mean_absolute_difference_in_changes_between_members_as_percent_of_their_mean_size": 16.7}, "RPBE against r²SCAN+rVV10": {"on_each_member's_sign": {"agree": 2, "disagree": 0}, "on_each_pair's_order": {"agree": 1, "disagree": 0}, "mean_difference": -0.215, "mean_absolute_difference_as_percent_of_the_mean_size": 22.4, "mean_absolute_difference_in_changes_between_members_as_percent_of_their_mean_size": 12.5}}}]}